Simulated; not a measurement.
{"formula": "K6AlTe4Cl", "space_group": "P6_3mc", "property": "orbital make-up of the electronic states", "method": {"name": "r²SCAN+rVV10, with Löwdin's projections of the states", "program": "our DFT code", "known_error": "In our tests on 61 crystals, our DFT code and VASP agreed within 0.05 eV on a centre and 1 point on a share nine times in ten, but another choice of orbitals often changes a share by 10 to 60% of itself, and typically moves a centre by 0.1 eV, or by 0.3 for an early metal's d and 0.7 for a metal's p."}, "notes": ["Our DFT code projects the states on free atoms' orbitals, made orthogonal by Löwdin's method, and our own script averages over energy, so counts and shares are approximate.", "A shell's centre is the mean energy of the middle 80% of its filled states, over all its element's atoms, and its marks are the means around their 10% and 90% points. Its count includes its share of the bonds, so a formally empty shell has one too.", "Energies are from the valence-band top, and states are counted down to −17 eV. A shell may have gaps between its marks, so its centre is a mean and needn't be a level. Weight in a distant band can pull a mark far out, and the centre too.", "The shares of the highest filled and the lowest empty state are means over any states that are degenerate with them. Those within 0.3 eV can differ, since a flatter band nearby can outweigh that state.", "These states are calculated without spin–orbit coupling, which would split Te 5p.", "The remaining notes are on the crystal's structure and ground state.", "The gap in r²SCAN+rVV10 is typically 20 to 30% too narrow, by our tests.", "With spin–orbit coupling a gap in r²SCAN+rVV10 is usually too narrow, so it needn't be nearer the real one than the gap without."], "caution": "Some of these results are doubtful; see the notes after them.", "values": {"filled_shells": {"K 3p": {"electrons_per_atom": 6.0, "centre_eV": -13.43, "lower_mark_eV": -13.6, "upper_mark_eV": -13.3}, "Al 3p": {"electrons_per_atom": 1.9, "centre_eV": null, "lower_mark_eV": null, "upper_mark_eV": -1.6}, "Te 5s": {"electrons_per_atom": 1.7, "centre_eV": -9.5, "lower_mark_eV": -10.0, "upper_mark_eV": -8.0}, "Te 5p": {"electrons_per_atom": 5.0, "centre_eV": -0.83, "lower_mark_eV": -2.5, "upper_mark_eV": -0.1}, "Cl 3p": {"electrons_per_atom": 5.8, "centre_eV": -2.58, "lower_mark_eV": -2.9, "upper_mark_eV": -2.1}}, "shares_within_0.3_eV_of_the_valence_band_top_percent": {"Te 5p": 96, "Cl 3p": 1, "the rest": 4}, "shares_within_0.3_eV_of_the_conduction_band_bottom_percent": {"Te 5s": 23, "Te 5p": 7, "the rest": 70}, "shares_of_the_highest_filled_state_percent": {"Te 5p": 98, "the rest": 2}, "shares_of_the_lowest_empty_state_percent": {"Te 5s": 25, "Te 5p": 3, "the rest": 73}}, "structure": {"cell": {"a": 11.092, "c": 7.956}, "sites": [["K", "6c", 0.1257, 0.8743, 0], ["K", "6c", 0.4787, 0.5213, 0.2984], ["Al", "2b", "1/3", "2/3", 0.6863], ["Te", "2b", "1/3", "2/3", 0.0181], ["Te", "6c", 0.2032, 0.7968, 0.5843], ["Cl", "2a", 0, 0, 0.2573]], "relaxed_in": "r²SCAN+rVV10", "starting_structure": "a guess, made by putting other elements into another crystal's structure, and relaxing or resizing it with learned potentials"}, "ground_state": {"method": "r²SCAN+rVV10", "program": "our DFT code", "energy_above_hull_meV_per_atom": 0, "magnetic_order": "none"}, "notes_on_the_results": {"notes": ["Part of Al 3p lies far down, among the s bands, which pull its lower mark down to −9.4 eV, and can pull its centre too, which comes out at −4.00 eV, so neither is given as a value.", "The highest energy at which K 3p holds most of the states is −13.15 eV, and the next band begins 2.95 eV above that.", "The rest of the states lies in shells that aren't named, such as most elements' outer s, or in no orbital, as between the atoms. At the conduction-band bottom it is so large that the named shells are a poor description. Most metals' empty p shells aren't projected on, so their neighbours' counts and shares take in part of that weight."]}, "run_times": {"this_property": ["Our DFT code, r²SCAN+rVV10 single point with density of states (24 atoms, 36 k-points, 252-point k-mesh for the density of states): 2.1 min on 16 vCPUs (Intel Xeon)."]}}